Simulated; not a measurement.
{"material": "P6₃/mmc LaSeF(0001) on R-3m RbSmS₂(0001)", "family": "junctions of semiconductors and insulators", "design": {"substrate": "RbSmS2", "film": "LaSeF", "fit": 1}, "method": "One abrupt interface between two stoichiometric slabs in vacuum, at 0 K, with the film strained to the substrate. Indices are on the axes of each space group's standard setting. Each crystal was relaxed beforehand in r²SCAN+rVV10 in VASP. The learned potential PET-MAD ranked its faces and endings, and with D3 chose the arrangement, and but for magnetic metals and some other magnets set the film's thinning and inner displacements and each slab's far face, which DFT holds as they are. r²SCAN+rVV10 in our DFT code (PAW, 480 eV, dipole correction) relaxed up to 6 Å on each side of the interface, and the same atoms of each slab alone, for up to three pairs of endings. The values are those of the pair with the highest work of separation less the cost of its two cuts, which is the potential's less what the bare slabs gain in DFT. Band edges are those of the unstrained bulk crystals in HSE06, plus any spin–orbit shift from r²SCAN in VASP, lined up by the atoms' potentials in each slab's middle, and followed to the interface along any field there.", "check_against_measurements": {"summary": "The valence offsets were compared with published measurements on 103 pairs, whatever face was measured, and the conduction offsets on 40, many of them derived from measured gaps. They were 0.91 and 0.93 eV off (root mean square). Half of the valence offsets were within 0.38 eV, but 19 missed by over 1 eV, and the worst by 3.9 eV. Sorted afterwards, those with a face that is said to be made neutral by a partly filled plane, or with a warning of a field, did no better than predicting no change, and those with a gap of over 6 eV were about 1.2 eV off. The work and the dipole are unchecked. About a fifth of the library was added after this comparison: most of its magnets, ordered alloys and semimetals, every crystal of over 24 atoms, and those with Pr, Nd or a noble gas.", "properties": {"valence offset": {"bar": "missed, with a mean error in a change of 0.92 eV, against a bar of 0.35 and 1.76 for predicting no change", "least_change_taken_as_resolved": "0.95 eV"}, "conduction offset": {"bar": "missed, with a mean error in a change of 0.70 eV, against a bar of 0.35 and 1.42 for predicting no change", "least_change_taken_as_resolved": "0.95 eV"}}}, "known_limit": "Where our DFT code holds a lanthanide's 4f shell in the core, it uses pslibrary's PAW files with an added f projector. That projector was set by agreement with VASP, so a repeat in VASP isn't wholly independent.", "warnings": ["The 4f electrons of Sm are held in the core, as for a trivalent atom, by pslibrary's PAW files with an added f projector that was set by agreement with VASP.", "Nothing tests how far the two crystals would react in time, or whether this interface could be grown. Other faces, endings or oxygen contents can give very different values."], "caution": "Some of these results are doubtful; see the notes after them.", "substrate": {"formula": "RbSmS2", "space_group": "R-3m", "lattice_lengths_A": [4.138, 4.138, 22.897], "face": "(0001)", "cells_in_the_ending": 2, "outer_planes_before_relaxing": "Rb, S₂ at 2.3 Å", "on_the_relaxed_bare_face": "each element's outermost atom lies at a depth of 0.0 Å for Rb, 2.0 Å for S and 3.5 Å for Sm", "hse06_gap_eV": 3.09, "r2scan_rvv10_gap_without_spin_orbit_coupling_eV": 2.55, "spin_orbit_coupling_included": true, "bare_ionisation_energy_eV": 2.3, "bare_electron_affinity_eV": -0.79}, "film": {"formula": "LaSeF", "space_group": "P6_3/mmc", "lattice_lengths_A": [4.205, 4.205, 8.193], "face": "(0001)", "cells_in_the_ending": 2, "outer_planes_before_relaxing": "LaF, Se₂ at 2.0 Å", "on_the_relaxed_bare_face": "each element's outermost atom lies at a depth of 0.0 Å for F, 1.2 Å for La and 2.8 Å for Se", "note": "The lattice lengths are the unstrained crystal's, and the bare levels the strained film's.", "hse06_gap_eV": 2.45, "r2scan_rvv10_gap_without_spin_orbit_coupling_eV": 2.08, "spin_orbit_coupling_included": true, "bare_ionisation_energy_eV": 4.59, "bare_electron_affinity_eV": 2.14}, "fit": "2 cells of LaSeF(0001) on 2 of RbSmS₂(0001), with [2-1-10] along [11-20], in 29.7 Å² and 54 atoms; the film is strained by −1.6% and −1.6% in the plane and +1.1% along its normal", "values": {"valence_offset_eV": 0.84, "conduction_offset_eV": 0.19, "work_of_separation_J_per_m2": 1.15, "shortest_distance_across_A": 2.57, "interface_dipole_eV": 3.13, "alignment": "staggered (type II), with the lower conduction edge in RbSmS₂ and the higher valence edge in LaSeF"}, "standard_errors": {}, "definitions": {"valence_offset_eV": "The film's valence edge less the substrate's.", "conduction_offset_eV": "The film's conduction edge less the substrate's.", "work_of_separation_J_per_m2": "The energy to part the interface into two relaxed slabs, with the film still strained.", "shortest_distance_across_A": "The shortest distance between an atom of the substrate and one of the film.", "interface_dipole_eV": "How far joining raises the film's levels against the substrate's, from where a common vacuum level puts them."}, "search": ["the learned potential PET-MAD, with D3's dispersion, relaxed 32 placings of 2 pairs of endings, and has a work of separation of 1.18 J/m² for this one", "RbSmS₂(0001) is made neutral by a partly filled outer plane, and ends, before relaxing and in 2 cells of its face, in Rb, S₂ at 2.3 Å", "LaSeF(0001) is made neutral by a partly filled outer plane, and ends, before relaxing and in 2 cells of its face, in LaF, Se₂ at 2.0 Å", "the potential has no spin, and was given Y in place of Sm"], "other_endings": ["in the same DFT with LaSeF ending in Se, La₂F₂ at 2.0 Å, which ranks 0.98 J/m² behind: valence offset −2.37 eV, conduction offset −3.01 eV, dipole +2.54 eV and work of separation 0.30 J/m², with a bare ionisation energy of 7.21 eV for LaSeF and Se–Rb nearest across (its joined cell's furthest atom, of F, moved 0.61 Å; less sure, for a field in a slab and charge in r²SCAN's own bands)"], "bonding": "shortest distance across 2.57 Å (F–Rb, the film's atom first); contacts within 1.17 times their covalent radii and 0.7 Å of both atoms' shortest: F–Rb 3.4 per nm² at 2.57 Å, Se–Rb 3.4 per nm² at 3.18 Å, La–S 10.1 per nm² at 3.29–3.47 Å", "structure": {"cell_A": [[-2.069, 3.584, 0.0], [-6.207, -3.584, 0.0], [0.0, 0.0, 57.6]], "symbols": "Rb S S Sm Sm S S Rb Rb S S Sm Sm S S Rb Rb S S Sm Sm S S Rb La F Se Se La F La F Se Se La F La F Se Se La F La F Se Se La F La F Se Se La F", "substrate_atoms": 24, "positions_from_the_learned_potential_A": [[-4.17, -0.02, 6.92], [-6.2, -1.19, 8.98], [-2.09, -1.2, 8.94], [-2.06, 1.2, 10.36], [-4.16, -2.4, 10.41], [-4.12, 0.01, 11.84], [-0.02, -0.01, 11.83], [-4.14, 2.39, 14.13], [-6.21, -1.19, 14.13], [-6.21, 1.19, 16.44], [-2.07, 1.19, 16.44], [-8.28, -0.0, 17.95], [-4.14, -0.0, 17.95], [-4.14, 2.39, 19.45], [-6.21, -1.19, 19.45], [-2.07, 1.19, 21.76], [-6.21, 1.19, 21.76], [-4.13, 0.01, 24.1], [-0.02, -0.01, 24.09], [-6.21, -1.19, 25.53], [-2.08, -1.2, 25.52], [-2.05, 1.2, 27.0], [-4.16, -2.39, 26.94], [-4.06, 0.06, 29.17], [-6.4, -1.27, 49.54], [-5.63, -3.22, 50.68], [-2.07, 1.22, 47.86], [-4.14, -2.36, 47.92], [-4.12, 0.04, 45.83], [-2.07, -1.17, 45.83], [-6.2, -3.55, 45.82], [-6.17, -1.15, 45.8], [-2.06, 1.23, 43.74], [-4.13, -2.35, 43.74], [-2.06, -1.16, 41.67], [-4.13, 0.04, 41.67], [-6.2, -1.16, 41.67], [-6.2, -3.55, 41.67], [-2.06, 1.23, 39.6], [-4.13, -2.35, 39.6], [-4.13, 0.04, 37.53], [-2.06, -1.16, 37.53], [-6.2, -3.55, 37.53], [-6.2, -1.16, 37.53], [-2.06, 1.23, 35.46], [-4.13, -2.35, 35.46], [-2.06, -1.16, 33.37], [-4.1, 0.05, 33.37], [-6.19, -1.15, 33.38], [-0.01, 0.02, 33.4], [-1.98, 1.28, 31.28], [-4.17, -2.38, 31.38], [-6.03, -3.45, 29.43], [-6.28, -1.21, 28.97]], "relaxed_positions_A": [[-4.17, -0.02, 6.92], [-6.2, -1.19, 8.98], [-2.09, -1.2, 8.94], [-2.06, 1.2, 10.36], [-4.16, -2.4, 10.41], [-4.12, 0.01, 11.84], [-0.02, -0.01, 11.83], [-4.14, 2.39, 14.13], [-6.21, -1.19, 14.13], [-6.21, 1.19, 16.44], [-2.07, 1.19, 16.44], [-8.28, 0.0, 17.95], [-4.14, 0.0, 17.95], [-4.14, 2.39, 19.45], [-6.21, -1.19, 19.45], [-2.07, 1.19, 21.76], [-6.21, 1.19, 21.76], [-4.14, 0.01, 24.05], [-0.01, 0.0, 24.06], [-6.21, -1.19, 25.58], [-2.08, -1.19, 25.54], [-2.07, 1.2, 27.08], [-4.14, -2.38, 27.0], [-4.07, 0.06, 29.26], [-6.39, -1.28, 49.61], [-5.62, -3.23, 50.75], [-2.07, 1.22, 47.94], [-4.13, -2.37, 48.0], [-4.11, 0.03, 45.9], [-2.07, -1.18, 45.9], [-6.2, -3.56, 45.9], [-6.17, -1.16, 45.87], [-2.05, 1.23, 43.82], [-4.12, -2.36, 43.82], [-2.05, -1.16, 41.75], [-4.12, 0.03, 41.75], [-6.19, -1.16, 41.75], [-6.19, -3.55, 41.75], [-2.05, 1.23, 39.68], [-4.12, -2.36, 39.68], [-4.12, 0.03, 37.6], [-2.05, -1.16, 37.6], [-6.19, -3.55, 37.6], [-6.19, -1.16, 37.6], [-2.05, 1.23, 35.53], [-4.12, -2.36, 35.53], [-2.06, -1.17, 33.46], [-4.09, 0.05, 33.43], [-6.18, -1.16, 33.47], [-0.01, 0.01, 33.47], [-1.98, 1.27, 31.33], [-4.17, -2.39, 31.43], [-6.03, -3.46, 29.48], [-6.28, -1.22, 28.99]], "largest_force_eV_per_A": 0.075}, "notes_on_the_results": {"warnings": ["RbSmS₂'s bare levels, and so the dipole, are those of its partly filled plane, and may be far from a real surface's. So may the line-up, where the crystals hardly bond.", "In the slab of LaSeF, the elements' potentials have shifted from the bulk's by amounts that differ by 0.42 eV, and their mean places its edges.", "LaSeF's bare levels, and so the dipole, are those of its partly filled plane, and may be far from a real surface's. So may the line-up, where the crystals hardly bond."]}, "run_times": ["structure search with the learned potential PET-MAD and D3 (54 atoms): 111 s on 16 vCPUs (AMD EPYC).", "r²SCAN+rVV10 potentials and edges of a bulk crystal in our DFT code, 2 runs (4 to 6 atoms): 6 to 11 s each on 16 vCPUs (AMD EPYC).", "HSE06 band edges of a bulk crystal in our DFT code (4 atoms): 29 s on 16 vCPUs (AMD EPYC).", "HSE06 band edges of a bulk crystal in our DFT code (6 atoms): 10 s on 16 vCPUs (AMD EPYC).", "r²SCAN+rVV10 relaxation of a slab in our DFT code, 5 runs (24 to 54 atoms): 33 to 131 s each on 16 vCPUs (Intel Xeon).", "r²SCAN+rVV10 single point of a slab in our DFT code, 5 runs (24 to 54 atoms): 25 to 157 s each on 16 vCPUs (Intel Xeon)."]}